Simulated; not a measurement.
{"material": "P-4m2 HgCdTe₂(100) [zincblende (110)] on I-42d CdSiAs₂(110)", "family": "junctions of semiconductors and insulators", "design": {"substrate": "CdSiAs2", "film": "HgCdTe2", "fit": 1}, "method": "One abrupt interface between two stoichiometric slabs in vacuum, at 0 K, with the film strained to the substrate. Indices are on the axes of each space group's standard setting. Each crystal was relaxed beforehand in r²SCAN+rVV10 in VASP. The learned potential PET-MAD ranked its faces and endings, and with D3 chose the arrangement, and but for magnetic metals and some other magnets set the film's thinning and inner displacements and each slab's far face, which DFT holds as they are. r²SCAN+rVV10 in our DFT code (PAW, 480 eV, dipole correction) relaxed up to 6 Å on each side of the interface, and the same atoms of each slab alone, for up to three pairs of endings. The values are those of the pair with the highest work of separation less the cost of its two cuts, which is the potential's less what the bare slabs gain in DFT. Band edges are those of the unstrained bulk crystals in HSE06, plus any spin–orbit shift from r²SCAN in VASP, lined up by the atoms' potentials in each slab's middle, and followed to the interface along any field there.", "check_against_measurements": {"summary": "The valence offsets were compared with published measurements on 103 pairs, whatever face was measured, and the conduction offsets on 40, many of them derived from measured gaps. They were 0.91 and 0.93 eV off (root mean square). Half of the valence offsets were within 0.38 eV, but 19 missed by over 1 eV, and the worst by 3.9 eV. Sorted afterwards, those with a face that is said to be made neutral by a partly filled plane, or with a warning of a field, did no better than predicting no change, and those with a gap of over 6 eV were about 1.2 eV off. The work and the dipole are unchecked. About a fifth of the library was added after this comparison: most of its magnets, ordered alloys and semimetals, every crystal of over 24 atoms, and those with Pr, Nd or a noble gas.", "properties": {"valence offset": {"bar": "missed, with a mean error in a change of 0.92 eV, against a bar of 0.35 and 1.76 for predicting no change", "least_change_taken_as_resolved": "0.95 eV"}, "conduction offset": {"bar": "missed, with a mean error in a change of 0.70 eV, against a bar of 0.35 and 1.42 for predicting no change", "least_change_taken_as_resolved": "0.95 eV"}}}, "known_limit": "Our DFT code often warns that a k-mesh, which is shifted off Γ, lacks the crystal's symmetry. For 107 bulk crystals with that warning, the HSE06 gaps were within 0.1 eV of VASP's. Its effect on the slabs is untested.", "warnings": ["Spin–orbit coupling may close or invert HgCdTe₂'s gap, which these edges don't allow for, so they may be out by a few tenths of an eV.", "Under this face, HgCdTe₂'s ordered cell has planes with unlike shares of Hg and Cd, where a random alloy's are alike. So its bare levels and the values belong to this ordering and ending, and needn't be the alloy's.", "HgCdTe₂ is a small ordered cell, which stands for a crystal whose mixed atoms are usually disordered. Its gap and band edges may differ from a random one's by a few tenths of an eV.", "Nothing tests how far the two crystals would react in time, or whether this interface could be grown. Other faces, endings or oxygen contents can give very different values."], "caution": "Some of these results are doubtful; see the notes after them.", "substrate": {"formula": "CdSiAs2", "space_group": "I-42d", "lattice_lengths_A": [5.9, 5.9, 10.918], "face": "(110)", "cells_in_the_ending": 1, "outer_planes_before_relaxing": "CdSiAs, As at 0.3 Å, CdSiAs at 2.2 Å, As at 2.4 Å", "on_the_relaxed_bare_face": "each element's outermost atom lies at a depth of 0.0 Å for As, 0.9 Å for Cd and 1.0 Å for Si", "hse06_gap_eV": 1.45, "r2scan_rvv10_gap_without_spin_orbit_coupling_eV": 1.13, "spin_orbit_coupling_included": true, "bare_ionisation_energy_eV": 5.32, "bare_electron_affinity_eV": 3.87}, "film": {"formula": "HgCdTe2", "space_group": "P-4m2", "lattice_lengths_A": [4.609, 4.609, 6.555], "face": "(100)", "cells_in_the_ending": 1, "outer_planes_before_relaxing": "HgTe, CdTe at 2.3 Å", "on_the_relaxed_bare_face": "each element's outermost atom lies at a depth of 0.0 Å for Te, 0.8 Å for Hg and 2.4 Å for Cd", "note": "The lattice lengths are the unstrained crystal's, and the bare levels the strained film's.", "hse06_gap_eV": 0.43, "r2scan_rvv10_gap_without_spin_orbit_coupling_eV": 0.29, "spin_orbit_coupling_included": true, "bare_ionisation_energy_eV": 5.23, "bare_electron_affinity_eV": 4.8}, "fit": "3 cells of HgCdTe₂(100) on 2 of CdSiAs₂(110), with [011] along [1-10], in 91.1 Å² and 148 atoms; the film is strained by +4.1% and −3.5% in the plane and −0.4% along its normal", "values": {"valence_offset_eV": -0.12, "conduction_offset_eV": -1.15, "work_of_separation_J_per_m2": 0.53, "shortest_distance_across_A": 2.43, "interface_dipole_eV": -0.22, "alignment": "between types I and II, as the two valence edges are nearly level"}, "standard_errors": {"valence_offset_eV": 0.2, "conduction_offset_eV": 0.2, "interface_dipole_eV": 0.2}, "definitions": {"valence_offset_eV": "The film's valence edge less the substrate's.", "conduction_offset_eV": "The film's conduction edge less the substrate's.", "work_of_separation_J_per_m2": "The energy to part the interface into two relaxed slabs, with the film still strained.", "shortest_distance_across_A": "The shortest distance between an atom of the substrate and one of the film.", "interface_dipole_eV": "How far joining raises the film's levels against the substrate's, from where a common vacuum level puts them.", "standard_errors": "Rough allowances for tied endings, a field in a slab, charge in r²SCAN's bands or a semimetal's gap on the k-mesh. They aren't statistical, and leave out the method's own error."}, "search": ["the learned potential PET-MAD, with D3's dispersion, relaxed 64 placings of 2 pairs of endings, and has a work of separation of 0.59 J/m² for this one", "CdSiAs₂ ends, before relaxing and in one cell of its face, in CdSiAs, As at 0.3 Å, CdSiAs at 2.2 Å, As at 2.4 Å", "HgCdTe₂ ends, before relaxing and in one cell of its face, in HgTe, CdTe at 2.3 Å", "HgCdTe₂'s indices are on its ordered cell's axes, and its (100) is the (110) face of its parent zincblende"], "other_endings": ["in the same DFT with HgCdTe₂ ending in CdTe, HgTe at 2.3 Å, which ranks 0.08 J/m² behind: valence offset −0.02 eV, conduction offset −1.04 eV, dipole −0.24 eV and work of separation 0.46 J/m², with a bare ionisation energy of 5.10 eV for HgCdTe₂ and Cd–As nearest across (its joined cell's furthest atom, of Si, moved 0.84 Å)"], "bonding": "shortest distance across 2.43 Å (Hg–Si, the film's atom first); contacts within 1.17 times their covalent radii and 0.7 Å of both atoms' shortest: Hg–Si 2.2 per nm² at 2.43–2.47 Å, Te–As 2.2 per nm² at 2.59–2.64 Å, Hg–As 1.1 per nm² at 2.60 Å, Te–Cd 2.2 per nm² at 2.82–2.83 Å", "structure": {"cell_A": [[5.066, 6.629, 0.0], [-8.675, 6.629, 0.0], [0.0, 0.0, 57.6]], "symbols": "As Cd Si As As Cd Si As As Cd Si As As Cd Si As As Cd Si As As Cd Si As As Cd Si As As Cd Si As As Cd Si As As Cd Si As As Cd Si As As Cd Si As As Cd Si As As Cd Si As As Cd Si As As Cd Si As As Cd Si As As Cd Si As As Cd Si As As Cd Si As As Cd Si As As Cd Si As Cd Te Hg Te Cd Te Hg Te Cd Te Hg Te Cd Te Hg Te Cd Te Hg Te Cd Te Hg Te Cd Te Hg Te Cd Te Hg Te Cd Te Hg Te Cd Te Hg Te Cd Te Hg Te Cd Te Hg Te Cd Te Hg Te Cd Te Hg Te Cd Te Hg Te", "substrate_atoms": 88, "positions_from_the_learned_potential_A": [[2.68, 6.02, 6.53], [2.22, 3.59, 7.43], [4.56, 6.77, 7.49], [-0.19, 2.44, 7.03], [-0.79, 5.72, 8.92], [1.73, 6.61, 9.0], [-2.74, 9.98, 9.07], [-4.97, 9.23, 9.33], [0.25, 2.64, 11.02], [-8.66, 6.65, 11.21], [2.5, 3.31, 11.22], [2.62, 5.67, 11.35], [-5.16, 8.98, 13.11], [-0.9, 3.31, 13.28], [-5.24, 6.63, 13.28], [-0.62, 5.93, 13.45], [2.82, 5.93, 15.2], [2.53, 3.31, 15.37], [-8.68, 6.63, 15.37], [0.08, 2.35, 15.54], [-0.82, 5.67, 17.29], [-5.24, 6.63, 17.46], [-0.9, 3.31, 17.46], [-4.96, 9.25, 17.62], [0.28, 2.62, 19.37], [5.07, 6.63, 19.54], [2.53, 3.31, 19.54], [2.61, 5.67, 19.71], [-5.16, 8.98, 21.46], [-0.9, 3.31, 21.63], [-5.24, 6.63, 21.63], [-0.62, 5.93, 21.8], [2.88, 5.89, 23.49], [-6.04, 9.9, 23.77], [-8.63, 6.63, 23.75], [0.17, 2.35, 23.83], [-0.91, 5.62, 25.56], [1.5, 6.61, 25.56], [-0.89, 3.24, 25.72], [-4.95, 9.25, 26.08], [0.01, 2.79, 27.83], [-0.16, 0.17, 28.05], [2.29, 3.47, 27.78], [2.39, 5.8, 27.84], [-4.19, 6.02, 6.53], [-4.65, 3.59, 7.43], [-2.31, 6.77, 7.49], [-1.99, 9.07, 7.03], [-2.6, 12.35, 8.92], [-5.14, 6.61, 9.0], [-0.94, 3.35, 9.07], [-3.17, 2.6, 9.33], [-1.56, 9.27, 11.02], [-1.79, 6.65, 11.21], [0.7, 9.94, 11.22], [-4.25, 5.67, 11.35], [1.71, 8.98, 13.11], [-2.71, 9.94, 13.28], [1.63, 6.63, 13.28], [-7.49, 5.93, 13.45], [-4.05, 5.93, 15.2], [0.73, 9.94, 15.37], [-1.8, 6.63, 15.37], [-1.72, 8.98, 15.54], [-2.63, 12.3, 17.29], [1.63, 6.63, 17.46], [-2.71, 9.94, 17.46], [-3.15, 2.62, 17.62], [-1.52, 9.25, 19.37], [-1.8, 6.63, 19.54], [0.73, 9.94, 19.54], [-4.26, 5.67, 19.71], [1.71, 8.98, 21.46], [-2.71, 9.94, 21.63], [1.63, 6.63, 21.63], [-7.49, 5.93, 21.8], [-4.1, 5.97, 23.55], [0.65, 9.99, 23.64], [-1.84, 6.66, 23.69], [-1.78, 9.02, 23.94], [-2.66, 12.36, 25.79], [-5.24, 6.64, 25.86], [-2.69, 9.99, 25.92], [-3.12, 2.56, 25.77], [-1.29, 9.32, 27.79], [-1.33, 6.65, 28.01], [-4.07, 3.41, 27.71], [-3.79, 5.73, 27.87], [-3.63, 7.7, 50.23], [-1.35, 9.04, 51.07], [-1.22, 10.47, 48.66], [-3.95, 5.57, 48.48], [-3.69, 7.28, 46.24], [-1.37, 8.94, 46.24], [-1.18, 10.59, 43.95], [-3.93, 5.64, 43.95], [-3.69, 7.28, 41.65], [-1.37, 8.94, 41.65], [-1.18, 10.59, 39.36], [-3.93, 5.64, 39.35], [-3.69, 7.28, 37.06], [-1.37, 8.94, 37.06], [-1.18, 10.59, 34.77], [-3.93, 5.64, 34.76], [-3.54, 7.13, 32.42], [-1.34, 8.87, 32.42], [-1.76, 10.46, 30.11], [-4.96, 6.16, 30.13], [0.46, 1.07, 50.23], [-5.93, 9.04, 51.07], [2.87, 3.84, 48.66], [-3.46, 12.2, 48.48], [0.41, 0.65, 46.24], [-5.95, 8.94, 46.24], [2.92, 3.96, 43.95], [-3.44, 12.27, 43.95], [0.41, 0.65, 41.65], [-5.95, 8.94, 41.65], [2.92, 3.96, 39.36], [-3.44, 12.27, 39.35], [0.41, 0.65, 37.06], [-5.95, 8.94, 37.06], [2.92, 3.96, 34.77], [-3.44, 12.27, 34.76], [0.39, 0.6, 32.47], [-5.94, 8.74, 32.68], [-5.82, 9.45, 30.06], [-3.93, 12.07, 30.51], [0.95, 7.7, 50.23], [-1.84, 2.41, 51.07], [-1.71, 3.84, 48.66], [0.63, 5.57, 48.48], [0.89, 7.28, 46.24], [-1.85, 2.31, 46.24], [-1.66, 3.96, 43.95], [0.65, 5.64, 43.95], [0.89, 7.28, 41.65], [-1.85, 2.31, 41.65], [-1.66, 3.96, 39.36], [0.65, 5.64, 39.35], [0.89, 7.28, 37.06], [-1.85, 2.31, 37.06], [-1.66, 3.96, 34.77], [0.65, 5.64, 34.76], [1.01, 7.3, 32.51], [-1.82, 2.41, 32.31], [-2.91, 2.72, 29.79], [0.68, 6.0, 29.84]], "relaxed_positions_A": [[2.68, 6.02, 6.53], [2.22, 3.59, 7.43], [4.56, 6.77, 7.49], [-0.19, 2.44, 7.03], [-0.79, 5.72, 8.92], [1.73, 6.61, 9.0], [-2.74, 9.98, 9.07], [-4.97, 9.23, 9.33], [0.25, 2.64, 11.02], [-8.66, 6.65, 11.21], [2.5, 3.31, 11.22], [2.62, 5.67, 11.35], [-5.16, 8.98, 13.11], [-0.9, 3.31, 13.28], [-5.24, 6.63, 13.28], [-0.62, 5.93, 13.45], [2.82, 5.93, 15.2], [2.53, 3.31, 15.37], [-8.68, 6.63, 15.37], [0.08, 2.35, 15.54], [-0.82, 5.67, 17.29], [-5.24, 6.63, 17.46], [-0.9, 3.31, 17.46], [-4.96, 9.25, 17.62], [0.28, 2.62, 19.37], [5.07, 6.63, 19.54], [2.53, 3.31, 19.54], [2.61, 5.67, 19.71], [-5.16, 8.98, 21.46], [-0.9, 3.31, 21.63], [-5.24, 6.63, 21.63], [-0.62, 5.93, 21.8], [2.87, 5.89, 23.5], [-6.05, 9.91, 23.76], [-8.63, 6.63, 23.75], [0.16, 2.34, 23.83], [-0.91, 5.63, 25.57], [1.49, 6.62, 25.57], [-0.88, 3.25, 25.73], [-4.95, 9.26, 26.08], [0.02, 2.78, 27.83], [-0.19, 0.16, 28.06], [2.3, 3.46, 27.8], [2.34, 5.8, 27.89], [-4.19, 6.02, 6.53], [-4.65, 3.59, 7.43], [-2.31, 6.77, 7.49], [-1.99, 9.07, 7.03], [-2.6, 12.35, 8.92], [-5.14, 6.61, 9.0], [-0.94, 3.35, 9.07], [-3.17, 2.6, 9.33], [-1.56, 9.27, 11.02], [-1.79, 6.65, 11.21], [0.7, 9.94, 11.22], [-4.25, 5.67, 11.35], [1.71, 8.98, 13.11], [-2.71, 9.94, 13.28], [1.63, 6.63, 13.28], [-7.49, 5.93, 13.45], [-4.05, 5.93, 15.2], [0.73, 9.94, 15.37], [-1.8, 6.63, 15.37], [-1.72, 8.98, 15.54], [-2.63, 12.3, 17.29], [1.63, 6.63, 17.46], [-2.71, 9.94, 17.46], [-3.15, 2.62, 17.62], [-1.52, 9.25, 19.37], [-1.8, 6.63, 19.54], [0.73, 9.94, 19.54], [-4.26, 5.67, 19.71], [1.71, 8.98, 21.46], [-2.71, 9.94, 21.63], [1.63, 6.63, 21.63], [-7.49, 5.93, 21.8], [-4.1, 5.99, 23.57], [0.63, 10.01, 23.62], [-1.84, 6.65, 23.7], [-1.78, 9.01, 23.95], [-2.68, 12.36, 25.8], [-5.27, 6.65, 25.87], [-2.69, 9.99, 25.92], [-3.12, 2.57, 25.75], [-1.29, 9.31, 27.8], [-1.33, 6.65, 28.02], [-4.07, 3.4, 27.69], [-3.8, 5.73, 27.88], [-3.61, 7.71, 50.2], [-1.32, 9.05, 51.04], [-1.2, 10.47, 48.64], [-3.92, 5.58, 48.46], [-3.66, 7.28, 46.22], [-1.34, 8.94, 46.22], [-1.15, 10.6, 43.93], [-3.9, 5.65, 43.92], [-3.66, 7.28, 41.63], [-1.34, 8.94, 41.63], [-1.15, 10.6, 39.34], [-3.9, 5.65, 39.33], [-3.66, 7.28, 37.04], [-1.34, 8.94, 37.04], [-1.15, 10.6, 34.75], [-3.9, 5.65, 34.74], [-3.45, 7.11, 32.35], [-1.26, 8.85, 32.44], [-1.77, 10.41, 30.1], [-4.96, 6.11, 30.15], [0.49, 1.08, 50.2], [-5.9, 9.05, 51.04], [2.9, 3.85, 48.64], [-3.44, 12.21, 48.46], [0.43, 0.66, 46.22], [-5.92, 8.94, 46.22], [2.94, 3.97, 43.93], [-3.42, 12.28, 43.92], [0.43, 0.66, 41.63], [-5.92, 8.94, 41.63], [2.94, 3.97, 39.34], [-3.42, 12.28, 39.33], [0.43, 0.66, 37.04], [-5.92, 8.94, 37.04], [2.94, 3.97, 34.75], [-3.42, 12.28, 34.74], [0.46, 0.65, 32.45], [-5.84, 8.73, 32.71], [-5.84, 9.47, 30.09], [-3.9, 12.08, 30.55], [0.97, 7.71, 50.2], [-1.81, 2.42, 51.04], [-1.68, 3.85, 48.64], [0.66, 5.58, 48.46], [0.92, 7.28, 46.22], [-1.83, 2.31, 46.22], [-1.64, 3.97, 43.93], [0.68, 5.65, 43.92], [0.92, 7.28, 41.63], [-1.83, 2.31, 41.63], [-1.64, 3.97, 39.34], [0.68, 5.65, 39.33], [0.92, 7.28, 37.04], [-1.83, 2.31, 37.04], [-1.64, 3.97, 34.75], [0.68, 5.65, 34.74], [1.1, 7.27, 32.41], [-1.77, 2.42, 32.31], [-2.93, 2.73, 29.78], [0.63, 5.86, 29.89]], "largest_force_eV_per_A": 0.015}, "notes_on_the_results": {"warnings": ["In r²SCAN's narrower gaps the two crystals' bands overlap, so charge that passes between them may make the offsets too small.", "The joined cell has rearranged, moving an atom of Hg in HgCdTe₂ by 1.8 Å, and another search could end elsewhere.", "The crystals have begun to react or mix, and the values include that. These atoms have lost at least half of their shortest bonds to their own crystal, and are bonded to the other: 1 Hg of HgCdTe₂ (from Te to Si) and 1 Te of HgCdTe₂ (from Hg to As)."]}, "run_times": ["structure search with the learned potential PET-MAD and D3 (148 atoms): 408 s on 16 vCPUs (AMD EPYC).", "r²SCAN+rVV10 potentials and edges of a bulk crystal in our DFT code, 2 runs (4 to 8 atoms): 4 to 9 s each on 16 vCPUs (AMD EPYC, Intel Xeon).", "HSE06 band edges of a bulk crystal in our DFT code, 2 runs (4 to 8 atoms): 8 to 12 s each on 16 vCPUs (AMD EPYC).", "r²SCAN+rVV10 relaxation of a slab in our DFT code, 5 runs (60 to 148 atoms): 58 to 572 s each on 16 vCPUs (AMD EPYC, Intel Xeon).", "r²SCAN+rVV10 single point of a slab in our DFT code, 5 runs (60 to 148 atoms): 34 to 360 s each on 16 vCPUs (AMD EPYC, Intel Xeon)."]}